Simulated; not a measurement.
{"material": "I-43m Pd₁₆S₇(110) on F-43m GaN(110)", "family": "metals on semiconductors and insulators", "design": {"substrate": "GaN F-43m", "film": "Pd16S7", "fit": 1}, "method": "One abrupt interface between two stoichiometric slabs in vacuum, at 0 K, with the film strained to the substrate. Indices are on the axes of each space group's standard setting. Each crystal was relaxed beforehand in r²SCAN+rVV10 in VASP. The learned potential PET-MAD ranked its faces and endings, and with D3 chose the arrangement, and but for magnetic metals and some other magnets set the film's thinning and inner displacements and each slab's far face, which DFT holds as they are. r²SCAN+rVV10 in our DFT code (PAW, 480 eV, dipole correction) relaxed up to 6 Å on each side of the interface, and the same atoms of each slab alone, for up to three pairs of endings. The values are those of the pair with the highest work of separation less the cost of its two cuts, which is the potential's less what the bare slabs gain in DFT. Band edges are those of the unstrained bulk crystals in HSE06, plus any spin–orbit shift from r²SCAN in VASP, lined up by the atoms' potentials in each slab's middle, and followed to the interface along any field there.", "check_against_measurements": {"summary": "The barriers were compared with published measurements on 249 pairs, whatever face was measured and with a pair's two barriers related by its measured gap, and were 0.45 eV off for electrons and 0.53 for holes (root mean square), with the largest misses on wide gaps. Their differences between two substrates under one metal beat predicting none, though for electrons only narrowly without the gaps of over 5 eV, but those between two metals on one substrate didn't: they were 0.44 eV off against 0.38, though 70% of those measured at 0.2 eV or more had the right sign. The works were compared with those of 62 pairs, mostly from liquid drops on ceramics or glass and then raised by 28% (the median by which the solid metals' calculated surface energies exceed their liquids' measured surface tensions), and were 0.76 J/m² too high on average, most of all on nitrides, SiC and diamond, and their differences were worse than predicting none (1.04 against 0.54 J/m²). The dipole is unchecked. Where two metals' barriers were calculated to differ by 0.65 eV or more, the measured difference was typically a third of that, so a ranking of metals is the calculation's, and may not hold in real contacts. The 25 electron barriers that were calculated at 0.6 eV or less, with 1.5 eV or more for holes, were 0.5 eV too low on average. About a fifth of the library was added after this comparison: most of its magnets, ordered alloys and semimetals, every crystal of over 24 atoms, and those with Pr, Nd or a noble gas. Eleven electron barriers with those metals, seven of them Cr's, were then 0.77 eV off, or 0.43 without Cr on BN, which was 2.2 eV too low. Three more were stopped unfinished.", "properties": {"electron barrier": {"bar": "missed, with an error in a change of substrate of 0.63 eV, against a bar of 0.40 and 1.31 for predicting no change", "least_change_taken_as_resolved": "0.65 eV"}, "hole barrier": {"bar": "missed, with an error in a change of substrate of 0.80 eV, against a bar of 0.40 and 1.71 for predicting no change", "least_change_taken_as_resolved": "0.8 eV"}}, "failed": {"a barrier's change between two metals on one substrate": "an error of 0.44 eV, against a bar of 0.40 and 0.38 for predicting no change", "work of separation": "an error in a change of 1.04 J/m², against a bar of 0.45 and 0.54 for predicting no change"}}, "known_limit": "Against measurements of liquid metals on crystals with a gap, this method's works of separation did worse than predicting no change. They are those of ideal, clean faces, and can be many times the measured ones, above all on diamond, SiC and nitrides. Our DFT code often warns that a k-mesh, which is shifted off Γ, lacks the crystal's symmetry. For 107 bulk crystals with that warning, the HSE06 gaps were within 0.1 eV of VASP's. Its effect on the slabs is untested.", "warnings": ["Nothing tests how far the two crystals would react in time, or whether this interface could be grown. Other faces, endings or oxygen contents can give very different values."], "substrate": {"formula": "GaN", "space_group": "F-43m", "lattice_lengths_A": [4.497, 4.497, 4.497], "face": "(110)", "cells_in_the_ending": 1, "outer_planes_before_relaxing": "GaN, GaN at 1.6 Å", "on_the_relaxed_bare_face": "each element's outermost atom lies at a depth of 0.0 Å for N and 0.2 Å for Ga", "hse06_gap_eV": 3.0, "r2scan_rvv10_gap_without_spin_orbit_coupling_eV": 2.14, "spin_orbit_coupling_included": true, "bare_ionisation_energy_eV": 6.66, "bare_electron_affinity_eV": 3.66}, "film": {"formula": "Pd16S7", "space_group": "I-43m", "lattice_lengths_A": [8.956, 8.956, 8.956], "face": "(110)", "cells_in_the_ending": 1, "outer_planes_before_relaxing": "Pd₃, PdS at 0.6 Å, Pd₂ at 1.1 Å, S₂ at 1.7 Å", "on_the_relaxed_bare_face": "each element's outermost atom lies at a depth of 0.0 Å for Pd and 0.2 Å for S", "note": "The lattice lengths are the unstrained crystal's, and the bare levels the strained film's.", "bare_work_function_eV": 4.86}, "fit": "1 cell of Pd₁₆S₇(110) on 4 of GaN(110), with [1-11] along [1-1-1], in 57.2 Å² and 142 atoms; the film is strained by +0.4% and +0.4% in the plane and −0.3% along its normal", "values": {"electron_barrier_eV": 1.15, "hole_barrier_eV": 1.86, "work_of_separation_J_per_m2": 2.19, "shortest_distance_across_A": 1.76, "interface_dipole_eV": 0.05}, "standard_errors": {}, "definitions": {"electron_barrier_eV": "The substrate's conduction edge less the Fermi level.", "hole_barrier_eV": "The Fermi level less the substrate's valence edge.", "work_of_separation_J_per_m2": "The energy to part the interface into two relaxed slabs, with the film still strained.", "shortest_distance_across_A": "The shortest distance between an atom of the substrate and one of the film.", "interface_dipole_eV": "How far joining raises the film's levels against the substrate's, from where a common vacuum level puts them."}, "search": ["the learned potential PET-MAD, with D3's dispersion, relaxed 32 placings of 2 pairs of endings, and has a work of separation of 2.18 J/m² for this one", "GaN ends, before relaxing and in one cell of its face, in GaN, GaN at 1.6 Å", "Pd₁₆S₇ ends, before relaxing and in one cell of its face, in Pd₃, PdS at 0.6 Å, Pd₂ at 1.1 Å, S₂ at 1.7 Å"], "other_endings": ["in the same DFT with Pd₁₆S₇ ending in Pd₄S₃, Pd₃ at 1.5 Å, PdS at 2.1 Å, Pd₂ at 2.6 Å, which ranks 0.29 J/m² behind: electron barrier 0.60 eV, hole barrier 2.41 eV, dipole +1.16 eV and work of separation 1.91 J/m², with a bare work function of 5.42 eV for Pd₁₆S₇ and S–N nearest across (its joined cell's furthest atom, of Pd, moved 0.42 Å)"], "bonding": "shortest distance across 1.76 Å (S–N, the film's atom first); contacts within 1.17 times their covalent radii and 0.7 Å of both atoms' shortest: S–N 1.7 per nm² at 1.76 Å, Pd–N 7.0 per nm² at 2.12–2.40 Å, Pd–Ga 10.5 per nm² at 2.49–2.70 Å", "structure": {"cell_A": [[6.359, 4.497, 0.0], [-6.359, 4.497, 0.0], [0.0, 0.0, 43.2]], "symbols": "Ga N Ga N Ga N Ga N Ga N Ga N Ga N Ga N Ga N Ga N Ga N Ga N Ga N Ga N Ga N Ga N Ga N Ga N Ga N Ga N Ga N Ga N Ga N Ga N Ga N Ga N Ga N Ga N Ga N Ga N Ga N Ga N Ga N Ga N Ga N Ga N Ga N Ga N Ga N Ga N Ga N Ga N Ga N Ga N Ga N Ga N Ga N Ga N Pd Pd Pd Pd S S S Pd Pd Pd S Pd Pd Pd S S Pd Pd Pd S Pd Pd Pd Pd Pd Pd Pd S S S Pd Pd Pd S Pd Pd Pd S S Pd Pd Pd S Pd Pd Pd", "substrate_atoms": 96, "positions_from_the_learned_potential_A": [[-1.59, 6.96, 6.75], [0.0, 7.86, 6.52], [-3.18, 4.51, 8.08], [-1.59, 5.61, 8.12], [-1.59, 6.75, 9.73], [3.18, 3.38, 9.7], [-3.18, 4.5, 11.29], [-1.59, 5.62, 11.29], [-1.59, 6.74, 12.88], [3.18, 3.37, 12.88], [-0.0, 4.5, 14.47], [-1.59, 5.62, 14.47], [-1.59, 6.74, 16.06], [-0.0, 7.87, 16.06], [-3.18, 4.5, 17.65], [-1.59, 5.62, 17.65], [-1.59, 6.74, 19.23], [3.18, 3.37, 19.24], [-3.18, 4.5, 20.82], [-1.59, 5.62, 20.83], [-1.59, 6.75, 22.4], [3.19, 3.37, 22.4], [-3.29, 4.4, 24.04], [-1.59, 5.52, 23.94], [1.59, 2.47, 6.75], [3.18, 3.36, 6.52], [0.0, 0.02, 8.08], [-4.77, 5.61, 8.12], [1.59, 2.26, 9.73], [0.0, 3.38, 9.7], [0.0, 0.0, 11.29], [1.59, 1.12, 11.29], [1.59, 2.25, 12.88], [0.0, 3.37, 12.88], [-3.18, 4.5, 14.47], [1.59, 1.12, 14.47], [1.59, 2.25, 16.06], [3.18, 3.37, 16.06], [0.0, 0.0, 17.65], [1.59, 1.12, 17.65], [1.59, 2.25, 19.22], [-0.0, 3.37, 19.24], [-0.0, 0.01, 20.81], [-4.77, 5.62, 20.8], [1.6, 2.25, 22.38], [-0.0, 3.36, 22.4], [0.02, 0.06, 23.92], [1.58, 1.12, 23.92], [1.59, 6.96, 6.75], [-3.18, 3.36, 6.52], [0.0, 4.51, 8.08], [1.59, 5.61, 8.12], [1.59, 6.75, 9.73], [0.0, 7.88, 9.7], [0.0, 4.5, 11.29], [1.59, 5.62, 11.29], [1.59, 6.74, 12.88], [0.0, 7.87, 12.88], [3.18, 4.5, 14.47], [1.59, 5.62, 14.47], [1.59, 6.74, 16.06], [-3.18, 3.37, 16.06], [0.0, 4.5, 17.65], [1.59, 5.62, 17.65], [1.59, 6.75, 19.22], [-0.0, 7.86, 19.24], [-0.0, 4.5, 20.82], [1.59, 5.62, 20.8], [1.58, 6.75, 22.38], [-0.02, 7.86, 22.4], [0.1, 4.4, 24.04], [1.6, 5.62, 23.92], [-1.59, 2.47, 6.75], [0.0, 3.36, 6.52], [3.18, 4.51, 8.08], [4.77, 5.61, 8.12], [-1.59, 2.26, 9.73], [-3.18, 3.38, 9.7], [3.18, 4.5, 11.29], [-1.59, 1.12, 11.29], [-1.59, 2.25, 12.88], [-3.18, 3.37, 12.88], [-0.0, 8.99, 14.47], [4.77, 5.62, 14.47], [-1.59, 2.25, 16.06], [-0.0, 3.37, 16.06], [3.18, 4.5, 17.65], [-1.59, 1.12, 17.65], [-1.59, 2.25, 19.24], [-3.18, 3.37, 19.24], [3.18, 4.5, 20.81], [-1.59, 1.13, 20.83], [-1.59, 2.27, 22.42], [-3.18, 3.36, 22.4], [3.15, 4.56, 23.92], [-1.59, 1.17, 24.03], [-0.1, 7.21, 36.3], [3.28, 2.72, 36.3], [0.57, 4.54, 36.48], [-3.73, 4.54, 36.48], [-1.58, 3.8, 36.68], [2.83, 5.01, 36.62], [0.36, 0.5, 36.63], [4.78, 4.84, 35.19], [0.98, 2.09, 35.08], [2.2, 6.6, 35.07], [-1.59, 6.73, 34.6], [-1.58, 2.99, 34.54], [-0.03, 5.17, 33.92], [-3.15, 5.17, 33.92], [-4.75, 3.62, 33.45], [1.58, 3.62, 33.48], [3.2, 5.14, 32.93], [-0.0, 0.65, 32.92], [-1.58, 7.39, 32.41], [-1.58, 2.24, 32.3], [2.12, 2.15, 31.87], [1.08, 6.61, 31.85], [-1.6, 4.7, 31.73], [-0.11, 2.61, 30.29], [-3.06, 2.62, 30.27], [-5.82, 4.43, 30.29], [2.64, 4.44, 30.29], [4.77, 3.73, 30.34], [-3.57, 5.02, 30.34], [0.39, 5.01, 30.33], [-1.59, 4.83, 28.8], [0.96, 6.59, 28.76], [2.21, 2.1, 28.77], [-1.6, 2.56, 28.16], [-1.59, 7.52, 28.27], [-0.07, 0.92, 27.69], [3.24, 5.42, 27.68], [1.78, 3.75, 27.3], [-4.97, 3.75, 27.3], [-3.2, 4.96, 26.6], [0.01, 4.95, 26.6], [-1.6, 2.48, 25.81], [-1.59, 6.22, 25.55], [1.68, 7.02, 25.49], [1.49, 2.52, 25.48], [4.76, 4.0, 25.75]], "relaxed_positions_A": [[-1.59, 6.96, 6.75], [0.0, 7.86, 6.52], [-3.18, 4.51, 8.08], [-1.59, 5.61, 8.12], [-1.59, 6.75, 9.73], [3.18, 3.38, 9.7], [-3.18, 4.5, 11.29], [-1.59, 5.62, 11.29], [-1.59, 6.74, 12.88], [3.18, 3.37, 12.88], [0.0, 4.5, 14.47], [-1.59, 5.62, 14.47], [-1.59, 6.74, 16.06], [0.0, 7.87, 16.06], [-3.18, 4.5, 17.65], [-1.59, 5.62, 17.65], [-1.59, 6.74, 19.24], [3.18, 3.37, 19.24], [-3.18, 4.5, 20.83], [-1.59, 5.61, 20.83], [-1.59, 6.74, 22.42], [3.19, 3.36, 22.41], [-3.29, 4.35, 24.09], [-1.59, 5.51, 23.96], [1.59, 2.47, 6.75], [3.18, 3.36, 6.52], [0.0, 0.02, 8.08], [-4.77, 5.61, 8.12], [1.59, 2.26, 9.73], [0.0, 3.38, 9.7], [0.0, 0.0, 11.29], [1.59, 1.12, 11.29], [1.59, 2.25, 12.88], [0.0, 3.37, 12.88], [-3.18, 4.5, 14.47], [1.59, 1.12, 14.47], [1.59, 2.25, 16.06], [3.18, 3.37, 16.06], [0.0, 0.0, 17.65], [1.59, 1.12, 17.65], [1.59, 2.25, 19.23], [-0.0, 3.37, 19.24], [-0.0, 0.0, 20.81], [-4.77, 5.62, 20.8], [1.6, 2.24, 22.4], [0.01, 3.36, 22.41], [0.01, 0.08, 23.92], [1.59, 1.11, 23.94], [1.59, 6.96, 6.75], [-3.18, 3.36, 6.52], [0.0, 4.51, 8.08], [1.59, 5.61, 8.12], [1.59, 6.75, 9.73], [0.0, 7.88, 9.7], [0.0, 4.5, 11.29], [1.59, 5.62, 11.29], [1.59, 6.74, 12.88], [0.0, 7.87, 12.88], [3.18, 4.5, 14.47], [1.59, 5.62, 14.47], [1.59, 6.74, 16.06], [-3.18, 3.37, 16.06], [0.0, 4.5, 17.65], [1.59, 5.62, 17.65], [1.59, 6.75, 19.23], [-0.0, 7.86, 19.24], [0.0, 4.5, 20.83], [1.59, 5.62, 20.8], [1.58, 6.74, 22.4], [-0.02, 7.86, 22.41], [0.1, 4.35, 24.09], [1.59, 5.6, 23.94], [-1.59, 2.47, 6.75], [0.0, 3.36, 6.52], [3.18, 4.51, 8.08], [4.77, 5.61, 8.12], [-1.59, 2.26, 9.73], [-3.18, 3.38, 9.7], [3.18, 4.5, 11.29], [-1.59, 1.12, 11.29], [-1.59, 2.25, 12.88], [-3.18, 3.37, 12.88], [0.0, 8.99, 14.47], [4.77, 5.62, 14.47], [-1.59, 2.25, 16.06], [0.0, 3.37, 16.06], [3.18, 4.5, 17.65], [-1.59, 1.12, 17.65], [-1.59, 2.25, 19.23], [-3.18, 3.37, 19.24], [3.18, 4.5, 20.81], [-1.59, 1.13, 20.82], [-1.59, 2.28, 22.4], [-3.19, 3.36, 22.41], [3.16, 4.58, 23.92], [-1.59, 1.18, 24.0], [-0.1, 7.22, 36.33], [3.28, 2.73, 36.33], [0.56, 4.55, 36.5], [-3.73, 4.55, 36.51], [-1.58, 3.81, 36.71], [2.83, 5.02, 36.65], [0.36, 0.51, 36.66], [4.78, 4.85, 35.22], [0.98, 2.11, 35.11], [2.2, 6.62, 35.1], [-1.59, 6.75, 34.63], [-1.58, 3.01, 34.57], [-0.03, 5.18, 33.94], [-3.15, 5.18, 33.95], [-4.75, 3.63, 33.48], [1.58, 3.64, 33.51], [3.2, 5.16, 32.96], [-0.0, 0.67, 32.95], [-1.58, 7.41, 32.44], [-1.59, 2.25, 32.33], [2.12, 2.17, 31.9], [1.08, 6.63, 31.88], [-1.6, 4.72, 31.75], [-0.14, 2.65, 30.29], [-3.03, 2.66, 30.27], [-5.81, 4.44, 30.33], [2.64, 4.44, 30.33], [4.77, 3.69, 30.35], [-3.58, 5.06, 30.37], [0.4, 5.04, 30.36], [-1.59, 4.83, 28.86], [0.97, 6.62, 28.78], [2.21, 2.13, 28.78], [-1.6, 2.52, 28.16], [-1.59, 7.57, 28.25], [-0.05, 0.89, 27.7], [3.22, 5.38, 27.7], [1.69, 3.77, 27.33], [-4.88, 3.77, 27.33], [-3.18, 5.03, 26.64], [-0.01, 5.03, 26.64], [-1.59, 2.43, 25.81], [-1.59, 6.27, 25.55], [1.73, 7.0, 25.53], [1.44, 2.5, 25.53], [4.77, 4.02, 25.73]], "largest_force_eV_per_A": 0.052}, "run_times": ["structure search with the learned potential PET-MAD and D3 (142 atoms): 400 s on 16 vCPUs (AMD EPYC).", "r²SCAN+rVV10 potentials and edges of a bulk crystal in our DFT code (2 atoms): 6 s on 16 vCPUs (AMD EPYC).", "HSE06 band edges of a bulk crystal in our DFT code (2 atoms): 4 s on 16 vCPUs (AMD EPYC).", "r²SCAN+rVV10 relaxation of a slab in our DFT code, 5 runs (46 to 142 atoms): 37 to 362 s each on 16 vCPUs (AMD EPYC).", "r²SCAN+rVV10 single point of a slab in our DFT code, 5 runs (46 to 142 atoms): 46 to 265 s each on 16 vCPUs (AMD EPYC, Intel Xeon)."]}